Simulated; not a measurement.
{"formula": "Cu3O4", "space_group": "P2_1/c", "property": "Bader charges", "method": {"name": "r²SCAN, with Bader's analysis of the density", "program": "our DFT code", "known_error": "In our tests on over 100 crystals, our DFT code's and VASP's mean charges of an element differed by 0.01 e in the median, and by about 0.3 e at most, in perchlorates, where our DFT code's match a calculation with all the electrons."}, "notes": ["A Bader charge is not an oxidation state: in a salt it's usually smaller, and in an alloy it also counts how the atoms share the space.", "Our own script averages the atoms' charges, and gives any maximum of the density on a bond between two like atoms of a non-metal or metalloid to those atoms.", "Electrons between the atoms, as in an electride, count as an atom's unless the density has a maximum there.", "The remaining notes are on the crystal's structure and ground state.", "Without a U, r²SCAN can turn an insulating oxide or halide with moments into a metal.", "r²SCAN can give a metal moments that are too large, or that the real one lacks, and can choose the wrong order."], "caution": "The crystal's structure or ground state is in some doubt; see the notes after the results.", "values": {"mean_charges_e": {"Cu": 1.27, "O": -0.95}, "mean_basin_volumes_Å3": {"Cu": 9.2, "O": 10.8}}, "structure": {"cell": {"a": 3.369, "b": 8.438, "c": 5.153, "beta": 104.47}, "sites": [["Cu", "2a", 0, 0, 0], ["Cu", "4e", 0.302, 0.1418, 0.5516], ["O", "4e", 0.0676, 0.1912, 0.8338], ["O", "4e", 0.4671, 0.0428, 0.2707]], "relaxed_in": "r²SCAN", "starting_structure": "a guess, made by putting other elements into another crystal's structure, and relaxing or resizing it with learned potentials"}, "ground_state": {"method": "r²SCAN", "program": "our DFT code", "energy_above_hull_meV_per_atom": 0, "magnetic_order": "ferromagnetic", "kind_of_order_is_decided_in_this_method": false}, "notes_on_the_results": {"notes": ["The remaining notes are on the crystal's structure and ground state.", "The magnetic order is undecided, since the lowest states are too close to rank with confidence."]}, "run_times": {"this_property": ["Our DFT code, r²SCAN single point with Bader charges (14 atoms, 624 k-points, spin-polarised): 84 s on 16 vCPUs (AMD EPYC)."]}}